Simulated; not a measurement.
{"formula": "Ta2PdTe5", "space_group": "Cmcm", "property": "Bader charges", "method": {"name": "r²SCAN+rVV10, with Bader's analysis of the density", "program": "our DFT code", "known_error": "In our tests on over 100 crystals, our DFT code's and VASP's mean charges of an element differed by 0.01 e in the median, and by about 0.3 e at most, in perchlorates, where our DFT code's match a calculation with all the electrons."}, "notes": ["Sites are numbered by element in the order of the structure's list, and are given only where an element's atoms differ by 0.05 e or more.", "A Bader charge is not an oxidation state: in a salt it's usually smaller, and in an alloy it also counts how the atoms share the space.", "Our own script averages the atoms' charges, and gives any maximum of the density on a bond between two like atoms of a non-metal or metalloid to those atoms.", "Electrons between the atoms, as in an electride, count as an atom's unless the density has a maximum there.", "The values leave out spin–orbit coupling."], "caution": "The crystal's structure or ground state is in some doubt; see the notes after the results.", "structure": {"cell": {"a": 3.714, "b": 14.158, "c": 16.82}, "sites": [["Pd", "4c", 0, 0.1875, 0.25], ["Ta", "8f", 0, 0.2899, 0.6146], ["Te", "4c", 0, 0.8235, 0.25], ["Te", "8f", 0, 0.067, 0.1296], ["Te", "8f", 0, 0.3423, 0.0508]], "relaxed_in": "r²SCAN+rVV10", "starting_structure": "a guess, made by putting other elements into another crystal's structure, and relaxing or resizing it with learned potentials"}, "values": {"mean_charges_e": {"Pd": -0.48, "Ta": 1.42, "Te": -0.47}, "charges_of_unlike_sites_e": {"Te1": -0.33, "Te2": -0.4, "Te3": -0.61}, "mean_basin_volumes_Å3": {"Pd": 19.3, "Ta": 15.1, "Te": 34.3}}, "ground_state": {"method": "r²SCAN+rVV10", "program": "our DFT code", "energy_above_hull_meV_per_atom": 5, "magnetic_order": "none"}, "notes_on_the_results": {"notes": ["The remaining notes are on the crystal's structure and ground state.", "The ground state's bands, in r²SCAN+rVV10, touch or overlap only slightly, and that functional can close a real gap.", "Spin–orbit coupling takes the ground state's density of states at the Fermi level from 0.13 to 0.16 per eV per atom."]}, "run_times": {"this_property": ["Our DFT code, r²SCAN+rVV10 single point with Bader charges (16 atoms, 324 k-points): 36 s on 16 vCPUs (AMD EPYC)."]}}